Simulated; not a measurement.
{"formula": "Ti2Mn2Sn", "space_group": "Cmmm", "property": "magnetic ordering temperature, exchange couplings and magnons", "method": {"name": "r²SCAN linear response, with a classical Monte Carlo", "program": "The DFT code and UppASD 6.0.2"}, "notes": ["These values belong to the calculated collinear order, which may well not be the real one, and another order would have others.", "The spins are turned slightly, with all the electrons free to relax, and the energy is mapped on E = −Σ J e·e over pairs of unit vectors, so a positive J favours parallel spins.", "The Curie–Weiss temperature is much rougher than an ordering temperature, and can have the wrong sign where couplings compete.", "A coupling's neighbours are the number of such pairs that an atom of its first site has, on average.", "The values leave out spin–orbit coupling.", "The remaining notes are on the crystal's structure and ground state.", "r²SCAN can give a metal moments that are too large, or that the real one lacks, and can choose the wrong order.", "r²SCAN's large moments on Mn made several metals' volumes over 5% too large in our tests."], "structure": {"cell": {"a": 4.047, "b": 13.606, "c": 3.134}, "sites": [["Ti", "4i", 0, 0.1366, 0], ["Mn", "4j", 0, 0.3051, 0.5], ["Sn", "2c", 0.5, 0, 0.5]], "relaxed_in": "r²SCAN", "starting_structure": "a guess, made by putting other elements into a known structure and scaling its cell"}, "values": {"curie_temperature_K": 887, "mean_field_temperature_K": 1120, "curie_weiss_temperature_K": 1120, "model_keeps_the_order": true, "magnon_bandwidth_meV": 441, "spin_wave_stiffness_meV_Å2": 1000, "exchange_stiffness_pJ_per_m": 19, "mean_spins_with_what_they_induce_μB": {"Mn": 2.04}, "chief_couplings": [{"pair": "Mn–Mn", "distance_Å": 2.52, "neighbours": 2, "J_meV": 52.8}, {"pair": "Mn–Mn", "distance_Å": 3.13, "neighbours": 2, "J_meV": -14.9}, {"pair": "Mn–Mn", "distance_Å": 4.02, "neighbours": 4, "J_meV": 22.0}, {"pair": "Mn–Mn", "distance_Å": 4.05, "neighbours": 2, "J_meV": -3.1}, {"pair": "Mn–Mn", "distance_Å": 5.12, "neighbours": 4, "J_meV": 21.6}, {"pair": "Mn–Mn", "distance_Å": 6.27, "neighbours": 2, "J_meV": 13.5}, {"pair": "Mn–Mn", "distance_Å": 7.37, "neighbours": 4, "J_meV": 2.5}, {"pair": "Mn–Mn", "distance_Å": 9.4, "neighbours": 2, "J_meV": -5.2}]}, "ground_state": {"method": "r²SCAN", "program": "dft", "energy_above_hull_meV_per_atom": 166, "magnetic_order": "ferrimagnetic"}, "notes_on_the_results": {"notes": ["In this calculation it is a metal. The moment on Ti (1.05 μB) counts as induced, and not as a spin. Induced moments are by Hirshfeld's partitioning.", "All of one atom's couplings add up to: Mn +289 meV. The model fades them out between 12 and 24 Å, and each sum is of the faded ones, though the chief couplings are given whole.", "In the model this order is stable against every small turn, so no spiral, canting or other order lies lower.", "The magnons are from linear spin-wave theory without anisotropy. Their stiffness is the geometric mean of three principal values that run from 650 to 1500 meV Å². The higher magnons would be broadened by the electrons' spin flips.", "The response is on a k-mesh of 1,152 points, with a smearing of 0.1 eV.", "A metal's distant couplings converge slowly. In our test on 142 metals of up to 16 atoms, by the force theorem, a k-mesh 1.5 times as fine, with the couplings faded out by 36 Å, changed the mean-field temperature by a median 1%. It changed those stiffnesses and magnon speeds that we would give as values by a median 3%, and one in ten by over 14%, and it reversed the order's stability against small turns in 9 of the metals.", "The remaining notes are on the crystal's structure and ground state.", "The search of magnetic orders also led to another form, with space group Cmmm and 17.34 Å³ per atom, which is 30 meV per atom lower, and which the energy above the hull doesn't count."]}, "run_times": {"this_property": ["r²SCAN single point (5 atoms, 160 k-points, spin-polarised, light settings): 9 s on 4 vCPUs (AMD EPYC).", "r²SCAN single point with exchange couplings (5 atoms, 1,152 k-points, spin-polarised): 7.6 min on 8 vCPUs (Intel Xeon).", "UppASD, classical Heisenberg Monte Carlo temperature scan with the model's ground state and spin waves (2 spins and 1,334 couplings per cell, supercells of some thousands of spins): 5.3 min on 4 vCPUs (AMD EPYC).", "Together these used 82 vCPU-minutes."]}}